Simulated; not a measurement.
{"property": "binding of a point defect to a dislocation", "host": "Nb", "host_structure": "bcc", "dislocation": "1/2⟨111⟩ 71° mixed dislocation", "burgers_vector": "1/2⟨111⟩, 2.83 Å long", "line": "⟨111⟩", "glide_plane": "{110}", "defect": "Ag in place of Nb", "series": ["Substitutes for Nb, and its vacancy, at the 1/2⟨111⟩ 71° mixed dislocation in Nb, by defect", "Ag in place of Nb at the dislocations of Nb, by dislocation", "Substitutional Ag at the 1/2⟨111⟩ 71° mixed dislocation in bcc elements, by host"], "definition": "The defect's energy in the perfect crystal less that at its best place found at the core, each over the same cell without it, so that a positive value means attraction. The defect is defined by the atoms added and removed, and may take any shape.", "cell": "A periodic cell of 414 atoms, 8.5 Å long along the line, has two straight dislocations of opposite sign. Each lies 19 Å from the nearest other, and the cell was strained to cancel its mean normal stresses across the line, which leaves shear stresses of up to 0.2 GPa. One dislocation takes the defect.", "method": "Plane-wave PAW DFT in our DFT code, at 0 K, with no vibrations or spin–orbit coupling. Every run has a cutoff of 330 eV (the middle of its fade, and below the program's default for many elements) and Gaussian smearing of 0.25 eV. PBEsol relaxed the structures, at its own lattice. The values in r²SCAN and RPBE are single points on those, scaled to each one's own volume. Each supercell's energy follows our DFT code's search for lower electronic states, magnetic ones included. The reference is a perfect supercell of 216 atoms with the same length along the line. Forces are under 0.02 eV/Å, with the atoms over 11 Å across the line from the defect held, on a 1×1×2 k-mesh that is shifted by a quarter step. Half-shifted meshes of 2×2×7 and 3×3×7 in the two cells, run from the same moments with no new search, change PBEsol's binding by +0.08 eV, which is added to each method's value. They also decide between places within 0.08 eV.", "search": "At the core the learned potential PET-MAD made 32 relaxations, from unlike sites and from random leaps. DFT relaxed 4 structures: the lowest of those and some sites picked for their strain or bonding. The perfect crystal was searched likewise, with 1 in DFT.", "known_errors": "This kind of calculation narrowly missed its check against measurements. r²SCAN gave 9 of 13 bindings within a factor of 1.5 (median error 18%), while H in Al, N in Fe, O in Ta and Ag in Al were 36 to 70% too weak. Differences between like cases had 13 of 16 signs right, but a median error of 53%, where 50% was allowed. That covers only the hosts Al, Fe, Ni, Cu, Ag, Ta and W. In a test with embedded-atom potentials, this cell bound a vacancy 14% more strongly in W and 15% more strongly in Fe than a cell over twice as wide. In 5 DFT repeats, a line at least half as long again changed the binding by 0.015 eV (3%) on average. In 11 random cases, a search twice as wide and from another seed changed none by over 0.03 eV (3%). On nine bindings in Al, Cu, Mo and W, eight of them in smaller cells, r²SCAN in VASP differed by 0.012 eV (2%) on average, and by at most 0.035 eV (9%). On 27 in Al, Nb and Ta it differed by 0.029 eV (4%) on average, and most for Fe, whose moments differed too: by 0.12 eV (14%) in Ta, and by 0.23 eV in Nb, where our DFT code found no binding. In 58 tests of r²SCAN, PBEsol and RPBE on small cells, these settings gave forces within 0.5% of those at 600 eV with the default cores.", "doubts": ["Some of these results are doubtful; see the notes after them."], "binding_energy_eV": {"PBEsol": 0.01, "r²SCAN": 0.01, "RPBE": 0.01}, "agreement": "At least one is within 0.03 eV of zero, so the sign is unsure. They span 0.00 eV, or 0% of their mean size.", "by_place": {"about": "PBEsol's binding at each unlike place that it relaxed, on the relaxations' mesh, plus the finer meshes' change of the best place's binding. So the other rows can be 0.1 eV off.", "columns": ["x from the core's middle (Å)", "y", "the clean site's volume (% over the crystal's)", "nearest atoms", "binding (eV)"], "rows": [[1.3, -0.7, -4.1, "12 Nb at 2.64–3.24 Å", 0.01], [14.1, 0.1, -0.1, "14 Nb at 2.85–3.27 Å", -0.02, "between the dislocations"], [1.5, 1.9, 10.0, "13 Nb at 2.82–3.47 Å", -0.1], [-4.4, 2.0, 3.4, "14 Nb at 2.82–3.49 Å", -0.1]]}, "structures_in_PBEsol": {"about": "Of the main states. Atoms are given in Å from the guest, with z along the line, and at the core y normal to {110}. The crystal's nearest neighbours are 2.83 Å apart. A Löwdin charge depends on its basis, and suits only a comparison of the two places.", "clean_core": {"atoms_unlike_the_crystal's_by_common_neighbour_analysis_in_2.83_ang_of_line": {"other": 4}}, "at_the_core": {"ang_from_the_core's_middle": 1.5, "side": "the extra half-plane's (compressed)", "clean_site's_Voronoi_volume_percent_over_the_crystal's": -4.1, "nearest_atoms": "12 Nb at 2.64–3.24 Å", "ang_off_its_site": 0.08, "host_atoms_that_moved_over_0.3_bonds": 0, "Lowdin_charge_e": 0.62, "moment_added_to_the_cell_muB": 0.0, "atoms": ["Ag 0.00 0.00 0.00", "Nb 2.47 0.34 0.87", "Nb -2.45 0.12 -1.00", "Nb 1.35 -2.22 -1.04", "Nb -1.23 -2.35 0.95", "Nb -0.07 0.08 -2.82", "Nb -0.02 0.06 2.84", "Nb 0.24 2.57 -1.31", "Nb 0.26 2.54 1.52", "Nb -2.36 0.08 1.81", "Nb 2.36 0.33 -1.97", "Nb 1.35 -2.21 1.81", "Nb -1.24 -2.32 -1.90", "Nb -2.84 2.60 0.27", "Nb 3.19 2.75 -0.25"]}, "in_the_perfect_crystal": {"nearest_atoms": "14 Nb at 2.85–3.26 Å", "ang_off_its_site": 0.0, "host_atoms_that_moved_over_0.3_bonds": 0, "Lowdin_charge_e": 0.6, "moment_added_to_the_cell_muB": 0.0, "atoms": ["Ag 0.00 0.00 0.00", "Nb 0.00 0.00 2.85", "Nb 0.00 0.00 -2.85", "Nb 2.71 0.00 0.96", "Nb -2.71 0.00 -0.96", "Nb -1.36 2.35 0.96", "Nb 1.36 -2.35 -0.96", "Nb -1.36 -2.35 0.97", "Nb 1.36 2.35 -0.97", "Nb -2.66 0.00 1.88", "Nb 2.66 0.00 -1.88", "Nb 1.33 2.30 1.88", "Nb -1.33 -2.30 -1.88", "Nb 1.33 -2.30 1.88", "Nb -1.33 2.30 -1.88"]}}, "notes_on_the_results": {"doubts": ["The defect is hardly bound or is repelled, so the value is only that of the best place tried, 1 Å from the core's middle, and would tend to zero farther out."]}, "run_times": ["PBEsol relaxation of the host alone in the dipole's cell, with a search for lower electronic states, in our DFT code (414 atoms): 89 s on one H100.", "a search of a defect's sites and shapes, with the learned potential PET-MAD, 2 runs (216 to 414 atoms): 57 to 107 s each on 16 vCPUs (AMD EPYC, Intel Xeon).", "PBEsol relaxation of the defect in the dipole's cell, with a search for lower electronic states, in our DFT code, 4 runs (414 atoms): 79 to 94 s each on one H100.", "PBEsol single point of the host alone in the dipole's cell, on a finer mesh, in our DFT code (414 atoms): 35 s on one H100.", "PBEsol single point of the defect in the dipole's cell, on a finer mesh, in our DFT code (414 atoms): 32 s on one H100.", "r²SCAN single point of the defect in the dipole's cell, with a search for lower electronic states, in our DFT code (414 atoms): 135 s on one H100.", "r²SCAN single point of the host alone in the dipole's cell, with a search for lower electronic states, in our DFT code (414 atoms): 125 s on one H100.", "RPBE single point of the defect in the dipole's cell, with a search for lower electronic states, in our DFT code (414 atoms): 74 s on one H100.", "RPBE single point of the host alone in the dipole's cell, with a search for lower electronic states, in our DFT code (414 atoms): 71 s on one H100.", "PBEsol relaxation of the host alone in the perfect supercell, with a search for lower electronic states, in our DFT code (216 atoms): 707 s on 16 vCPUs (AMD EPYC).", "PBEsol relaxation of the defect in the perfect supercell, with a search for lower electronic states, in our DFT code (216 atoms): 1,047 s on 16 vCPUs (AMD EPYC).", "PBEsol single point of the host alone in the perfect supercell, on a finer mesh, in our DFT code (216 atoms): 22 s on one H200.", "PBEsol single point of the defect in the perfect supercell, on a finer mesh, in our DFT code (216 atoms): 23 s on one H200.", "r²SCAN single point of the defect in the perfect supercell, with a search for lower electronic states, in our DFT code (216 atoms): 1,676 s on 16 vCPUs (AMD EPYC).", "r²SCAN single point of the host alone in the perfect supercell, with a search for lower electronic states, in our DFT code (216 atoms): 1,597 s on 16 vCPUs (AMD EPYC).", "RPBE single point of the defect in the perfect supercell, with a search for lower electronic states, in our DFT code (216 atoms): 950 s on 16 vCPUs (AMD EPYC).", "RPBE single point of the host alone in the perfect supercell, with a search for lower electronic states, in our DFT code (216 atoms): 891 s on 16 vCPUs (AMD EPYC)."]}